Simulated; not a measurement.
{"title": "Diffusion of Ir through CoSi₂, as an interstitial", "series": ["Guests in CoSi₂, between the sites", "Ir in silicides, between the sites"], "method": "Plane-wave PAW DFT in our DFT code, in a neutral periodic cell of the ideal crystal, of fixed size, at 0 K, with no zero-point energy or spin–orbit coupling. The learned potential PET-OMat-S 1.0 proposed starting structures, and gives none of the values. r²SCAN relaxed them with quicker settings: a 2×2×2 k-mesh, a smearing of 0.2 eV, coarser grids, larger cores for a host's late metals, and plane waves that fade out around 390 eV. r²SCAN's energies are single points at those structures, on a 5×5×5 mesh (interpolated from a coarser one) with that cutoff at 570 eV and a search for lower electronic and magnetic states, and are extrapolated from a smearing of 0.1 eV to none. PBEsol, RPBE and optB86b-vdW gave single points on the coarse mesh, with spin only where r²SCAN has moments and with those structures stretched to each one's own lattice, and take r²SCAN's correction for the mesh.", "search": "Since a low form had been set aside, a wider search let a displaced atom go about 6.2 Å from the guest, in place of 4.7. That one is kept. In it the potential found 34 forms and tried 159 paths between them. Over all the searches, r²SCAN made 52 relaxations, screened the saddles that could matter by single points, and made 13 climbing-image elastic bands, from bent starts. No saddle's vibrations were calculated. The search lets the guest push out a host atom that stays near, but adds no other defect to the ideal crystal. This is diffusion through the perfect lattice, while in a real film grain boundaries are often much faster.", "definitions": "The migration barrier is the highest saddle of the lowest path found on which the guest can travel without end, over the defect's lowest form. The highest saddle over the guest's own element is the solution energy plus the barrier. The guest comes from face-centred cubic Ir. A relaxation volume is by how much the defect would swell a free crystal, and directions are on the conventional cell's three axes.", "known_errors": "Interstitials' barriers in compounds haven't been checked against measurements. In tests, a final mesh 1.6 times as dense moved 9 barriers by 0.01 eV on average (0.4% of their size, and 0.03 eV at most), and 21 vacancies' formation energies by 0.03 eV on average (1.4% of their size, and 0.13 eV at most). Cells of twice the size moved 14 barriers by 0.09 eV on average (3.0% of their size, and 0.39 eV at most), and 12 vacancies' formation energies by 0.07 eV on average (2.3% of their size, and 0.29 eV at most). VASP in our DFT code's place moved 7 barriers by 0.01 eV on average (0.3% of their size, and 0.02 eV at most), and 4 vacancies' formation energies by 0.01 eV on average (0.3% of their size, and 0.02 eV at most). The search can miss a lower path or form. Of 53 routes that a test searched again, twice as hard and with other potentials, 4 ended with a saddle or a resting form over 0.1 eV lower, and 2 with one that much higher, by up to 23% of the barrier. ", "host": {"name": "CoSi₂", "structure": "fluorite", "space_group": "Fm-3m (225)", "r²SCAN lattice constants, Å": [5.316, 5.316, 5.316], "r²SCAN bulk modulus, GPa": 197, "supercell": "192 sites, at least 15.04 Å from their images", "formation energy, eV per atom": {"r²SCAN": -0.41, "PBEsol": -0.58, "RPBE": -0.41, "optB86b-vdW": -0.45}, "r²SCAN mean Bader charges, e": {"Co": -1.16, "Si": 0.58}, "r²SCAN chemical potentials, in eV from the pure elements'": {"Co-rich": {"Co": 0.0, "Si": -0.62}, "Si-rich": {"Co": -1.23, "Si": 0.0}}}, "values": {"migration barrier, eV": {"r²SCAN": 3.04, "PBEsol": 2.99, "RPBE": 2.73, "optB86b-vdW": 2.84}, "solution energy, eV": {"r²SCAN": -0.79, "PBEsol": -0.68, "RPBE": -0.65, "optB86b-vdW": -0.5}, "highest saddle over the guest's own element, eV": {"r²SCAN": 2.25, "PBEsol": 2.31, "RPBE": 2.08, "optB86b-vdW": 2.34}, "directions": "That barrier is for travel in all three dimensions.", "agreement": "r²SCAN, PBEsol, RPBE and optB86b-vdW put the migration barrier from 2.73 to 3.04 eV, a spread of 10% of r²SCAN's value."}, "rates": {"about": "Each is log₁₀ of a rate in s⁻¹, as ν exp(−E/kT) with that functional's energy. ν is 5 THz, the frequency in a sine-shaped well of the limiting hop's r²SCAN height, length and mass. That leaves out the entropy and the number of equivalent hops, which can add two or more decades, and an error of 0.1 eV is 0.75 decades at 400 °C.", "one interstitial's passages over the highest saddle": {"100 °C": {"r²SCAN": -28.4, "PBEsol": -27.6, "RPBE": -24.2, "optB86b-vdW": -25.6}, "400 °C": {"r²SCAN": -10.1, "PBEsol": -9.7, "RPBE": -7.7, "optB86b-vdW": -8.6}, "800 °C": {"r²SCAN": -1.6, "PBEsol": -1.3, "RPBE": -0.1, "optB86b-vdW": -0.6}}}, "the lowest form, in r²SCAN": {"form": "The guest is on a site of Co, 0.01 Å from its centre. An atom of Co (5.9 Å from the guest) lies off the sites, 2.41 Å from an atom of Si.", "guest's nearest atoms' distances, Å": {"Si": [2.42, 2.42, 2.43, 2.43, 2.43, 2.43, 2.43, 2.43]}, "guest's Bader charge, e": -2.65, "guest's Bader volume, Å³": 23.7, "guest's moment, μB": 0.0, "relaxation volume, Å³": 10.8, "atoms around the guest (x y z from it, Å)": "Si -1.40 -1.39 1.40; Si -1.40 1.39 1.40; Si -1.39 1.40 -1.41; Si -1.39 -1.40 -1.41; Si 1.42 -1.40 1.39; Si 1.41 1.39 -1.41; Si 1.42 -1.39 -1.40; Si 1.42 1.40 1.39"}, "the highest saddle, in r²SCAN": {"on a hop in which": "an atom of Co moves 2.65 Å", "that atom's nearest atoms' distances, Å": {"Si": [2.19, 2.19, 2.25, 2.25], "Ir": [2.72]}, "guest's nearest atoms' distances, Å": {"Si": [2.34, 2.34, 2.41, 2.41, 2.65, 2.65, 2.66, 2.66], "Co": [2.64, 2.65, 2.67, 2.67, 2.72, 2.8]}, "guest's Bader charge, e": -1.53, "guest's Bader volume, Å³": 18.0, "guest's moment, μB": 0.01, "relaxation volume, Å³": 17.9, "atoms around the guest (x y z from it, Å)": "Si 1.52 -1.49 0.98; Si -1.52 -1.49 0.97; Si -1.65 1.54 0.84; Si 1.66 1.54 0.84; Co 0.00 -2.62 -0.34; Co 0.00 2.63 -0.26; Si 1.42 -1.42 -1.72; Si -1.43 -1.42 -1.72; Si 1.43 1.44 -1.72; Si -1.43 1.43 -1.72; Co -2.65 -0.01 -0.36; Co 2.65 -0.01 -0.36; Co 0.00 1.36 2.35; Co 0.00 0.02 -2.80"}, "path": {"about": "Energies here are r²SCAN's with the quicker settings, over form A, which is the lowest with the final ones. These hops can be repeated without end, and each round advances the guest by 3.26 Å along [1 2 -1] on average.", "forms": {"A": {"energy, eV": 0.0, "form": "The guest is on a site of Co, 0.01 Å from its centre. An atom of Co (5.9 Å from the guest) lies off the sites, 2.41 Å from an atom of Si."}, "B": {"energy, eV": 0.08, "form": "The guest is on a site of Co, 0.08 Å from its centre. An atom of Co (2.6 Å from the guest) lies off the sites, 2.39 Å from an atom of Si."}, "C": {"energy, eV": 1.94, "form": "The guest lies off the sites, 2.15 Å from the nearest. Empty or shared site: Co (2.4 Å from the guest). An atom of Co (3.6 Å from the guest) lies off the sites, 2.37 Å from an atom of Si."}, "D": {"energy, eV": 0.81, "form": "The guest lies off the sites, 2.3 Å from the nearest."}}, "hops": [{"from": "B", "to": "C", "in which": "the guest moves 2.41 Å", "top, eV": 2.82}, {"from": "C", "to": "D", "in which": "an atom of Co moves 2.65 Å", "top, eV": 2.97}, {"from": "D", "to": "C", "in which": "an atom of Co moves 2.65 Å", "top, eV": 2.97}, {"from": "C", "to": "B", "in which": "the guest moves 2.41 Å", "top, eV": 2.82}]}, "run_times": ["r²SCAN relaxation of the perfect supercell, in our DFT code (192 atoms): 121 s on 16 vCPUs (AMD EPYC).", "r²SCAN single points at the full cutoff, on the fine mesh with a search for lower electronic states, and on the coarse mesh, in our DFT code (192 atoms): 1,578 s on 32 vCPUs (AMD EPYC).", "single points in PBEsol, RPBE, optB86b-vdW, in our DFT code (192 atoms): 746 s on 8 vCPUs (AMD EPYC).", "relaxations of a reference crystal or molecule in each functional, in our DFT code, 8 runs (1 to 8 atoms): 8 to 39 s each on 8 vCPUs (AMD EPYC).", "a search for forms and paths with the learned potential PET-OMat-S 1.0, which only proposes structures, 2 runs (193 atoms): 3,780 to 4,353 s each on 8 vCPUs (AMD EPYC).", "a stretch of the search for the lowest path, which is many r²SCAN relaxations and elastic bands, in our DFT code, 5 runs (193 atoms): 2,752 to 4,646 s each on 16 vCPUs (AMD EPYC, Intel Xeon).", "a stretch of the search for the lowest path, which is many r²SCAN relaxations and elastic bands, in our DFT code, 2 runs (193 atoms): 504 to 1,034 s each on one H100.", "r²SCAN single points at the full cutoff, on the fine mesh with a search for lower electronic states, and on the coarse mesh, in our DFT code, 6 runs (193 atoms): 51 to 129 s each on one H100.", "single points in PBEsol, RPBE, optB86b-vdW, in our DFT code (193 atoms): 209 s on one H100."]}